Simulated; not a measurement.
{"film": "amorphous InGaZnO₄", "defect": "one H in an oxygen vacancy", "series": "Single H atoms in oxygen vacancies in amorphous InGaZnO₄, from site to site", "method": "Plane-wave PAW DFT in our DFT code, at the one k-point (¼, ¼, ¼) and at the film's own fixed lattice. r²SCAN found the structures, with the middle of a smooth cutoff at 330 eV in the searches and then at 540 eV. HSE06, DD-PBE0 and HISS are single points at those structures, at 510 eV. DD-PBE0 has 1/ε∞ = 0.276 of exact exchange, by the film's calculated ε∞, and HISS is a double range-separated hybrid. An even number of electrons was relaxed without spin, and then tested for a lower magnetic state in r²SCAN, but in the hybrids only at saddles with a narrow gap. \"HSE06, relaxed\" is no single point, but has each structure converged again in HSE06. At each charge DFT relaxed starting structures about the site, and for a full shell that stayed there a learned potential proposed more. The lowest form at the site was taken, which needn't be the lowest in the cell. Where hops were searched, it then settled, step by step, into any lower minimum that it reaches with its electrons kept, either over less than 0.2 eV or, if that minimum is no hop away, by a way no higher than its lowest hop. Values are for the settled form unless they say otherwise. Only forms with the H on metal were searched, and a hydroxyl beside trapped electrons may lie lower. Further electrons count as the defect's if a metal within 4.2 Å of the H has a good share of them, so their trap may be a new bond beside it. Some starts at −1 moved metals or an O by 1 to 3 Å to make room for one, and how fast such a form arises is unknown. The learned potential followed up only the first round of those starts, and only where that gave a new or lower form. A hop moves an O or H by over 1.5 Å to another site, or changes what an H is bonded to. It keeps any trapped electrons at every minimum and saddle on its way, and in r²SCAN has a barrier back of at least 0.15 eV. Its barrier is r²SCAN's highest saddle over the start, with no zero-point energy or correction for images. Where it has several, those within 0.1 eV of that one were tested too, and some lower ones, as where its prefactor is large. Its rate adds the waiting time over any of them that lengthens the wait by a quarter or more in some method. An untested one may still be the slowest. A rate is along that one way, and counts no time in any minimum but the start. A hop's end may fall further. A single hop may be undone, so these aren't the activation energies of diffusion. Climbing-image nudged elastic bands (NEBs) ran towards the likeliest neighbouring minima. A saddle was sought at each hump, and any that converged was relaxed down both sides, until saddles, or NEBs with no hump, joined the two ends, or a few rounds had run. The lowest hops found are given, with each sort of end in turn. Rates are from harmonic transition-state theory with quantum modes and no thermal expansion, times Skodje and Truhlar's tunnelling factor for a parabolic barrier. A prefactor is one saddle's rate divided by exp(−barrier/kT), so it includes the zero-point energy, which the barrier leaves out. Every method's rate has r²SCAN's prefactor, in which any other mode within 15 cm⁻¹ of zero counts as 15. The modes are the whole cell's, at the lower cutoff. Structures and charges are r²SCAN's. In, Ga and Zn count as bonded to O within 2.65, 2.35 and 2.5 Å, and to H within 2.45, 2.2 and 2.25. A bond to O is broken or made if it passes that by 0.15 Å on both sides. Coordinates are in Å from the O, the vacant site, the H or the middle of two H.", "film's_making": "The film is modelled by 8 cubic, periodic and stoichiometric cells of 168 atoms, with no surface and no hydrogen of their own. A learned potential cooled each from a melt, at 10 K/ps from 1,900 to 700 K, at no pressure. r²SCAN relaxed the cells to zero pressure, though a cube keeps a shear stress of about 1 GPa, and aged them: it put a vacancy (neutral, and +2) or a proton at each O, or a hydride beside each metal atom, relaxed, undid that and relaxed again, and kept any form that was over 0.04 eV lower with no O–O or metal–metal bond. A wider search can still find lower ones. A sputtered or ALD film isn't made so, and its structure may differ.", "known_errors": "At 34 sites r²SCAN's search was repeated with twice the effort and another seed. Of their 50 lowest barriers, 37 stayed within 0.05 eV. The rest moved by a median of 24%, and three several-fold, mostly as the defect began in another form. At the full cutoff and with opposite finite differences, 12 hops' r²SCAN prefactors moved by 0.08 of a decade (root mean square; 20%), but the harmonic approximation itself wasn't tested. Converged again in cells eight times as large, in r²SCAN at the lower cutoff, 61 barriers moved by 0.10 eV (root mean square; 12% of their mean), and most where the defect rearranges the film widely. Nine more had saddles whose filled level lay over r²SCAN's conduction edge or within 0.3 eV of it, and at least four of those ionised. Even with their electrons kept at the defect, the nine fell by 25% on average (17% in HSE06 at those structures), and two by over 75%. At the same structures, 31 r²SCAN barriers differed in VASP by 0.05 eV (root mean square; 6%). Against the RPA at the same structures, 36 barriers of defects with H were on average 12% lower in r²SCAN, and 7 to 8% in HSE06 and DD-PBE0, while HISS's scattered by 12%. For 24 of bare vacancies, the root mean square difference was 5% in HSE06 and DD-PBE0, 10% in r²SCAN and 14% in HISS.", "lab_check": "We found no measured barrier or rate that is known to be this defect's, so these values are unchecked. Models of films' anneals and transistors' drift that were built on like calculations have missed their tests against measurements.", "cell": {"atoms": "In24 Ga24 Zn24 O96", "side_Å": 12.84, "film's_density_g/cm³": 5.84}, "site": "cell 5, site 152 (InGaZn), an O that was chosen at random, apart from its cell's others", "charges": [{"charge": "+1", "start": {"vacant_O_site_in_the_perfect_film": {"its_metals_(and_how_many_O_each_has)": "Ga at 1.89 Å (5 O), Zn at 2.02 Å (5 O), In at 2.18 Å (6 O)", "Bader_charge_e": -1.3, "electron's_potential_energy_over_the_mean_at_O_eV": 0.31}, "hydrogen_is": "H on metal", "hydrogen": [{"nearest_O_Å": 2.575, "its_metals": "Ga at 1.67 Å (4 O), In at 2.23 Å (5 O)", "Bader_charge_e": -0.48}]}, "search": "36 relaxations at neighbouring places, 28 NEBs and 35 saddles", "hops": [{"hop": "from H on metal to a hydroxyl", "saddles_on_the_way": 1, "H_moves_Å": [1.9], "film's_change": {"furthest_move": "O by 0.39 Å", "bonds_broken": "1 Ga–O"}, "saddle": {"its_unstable_mode_moves_most": "H", "hydrogen": [{"nearest_O_Å": 1.298, "next_O_Å": 2.62, "between_those_O_Å": 2.81, "nearest_O's_metals": "Ga at 1.92 Å (4 O), In at 2.08 Å (5 O), In at 2.17 Å (5 O)", "Bader_charge_e": 0.12}], "atoms_within_3.5_Å_of_the_moving_H_xyz": "H 0.00 0.00 0.00; O 0.19 -1.16 0.56; Ga -1.40 0.83 -0.47; Ga 0.64 -1.85 -1.17; O 2.02 -0.69 -1.51; In 1.82 -0.80 1.80; O -2.70 -0.51 0.11; O 0.74 1.12 2.40; O -1.00 -1.59 -2.03; In -1.59 -1.72 1.66; O -1.92 1.85 1.06; Zn 1.65 2.31 1.12; O 2.95 0.74 0.88; In 1.47 0.85 -2.76; Ga -1.06 1.23 2.99; O -2.30 1.64 -1.91", "imaginary_wavenumber_cm⁻¹": 1154}, "end": {"hydrogen_is": "a hydroxyl", "hydrogen": [{"nearest_O_Å": 1.013, "next_O_Å": 2.59, "between_those_O_Å": 2.94, "nearest_O's_metals": "Ga at 1.98 Å (4 O), In at 2.13 Å (5 O), In at 2.22 Å (5 O)", "Bader_charge_e": 0.47}], "trapped_electrons": {"of_the_highest_filled_level": "Ga with 3 O has 27% (and gains 0.95 e), In with 5 O has 5% (and gains 0.13 e)", "closest_of_those_metals": "Ga–In at 3.48 Å, against 3.48 in the perfect film"}}, "end_over_the_start_eV": {"r²SCAN": 1.34, "HSE06": 1.33, "DD-PBE0": 1.36, "HISS": 1.51, "HSE06, relaxed": 1.33}, "barrier_eV": {"r²SCAN": 1.54, "HSE06": 1.59, "DD-PBE0": 1.62, "HISS": 1.72, "HSE06, relaxed": 1.59}, "barrier's_range_across_methods": {"eV": 0.18, "percent_of_their_mean": 11}, "zero-point_change_eV": -0.03, "rates": {"100 °C": {"prefactor_THz": 41.0, "log10_of_the_rate_per_second": {"r²SCAN": -7.2, "HSE06": -7.9, "DD-PBE0": -8.2, "HISS": -9.6, "HSE06, relaxed": -7.8}, "range_in_decades": 2.4, "H's_rate_over_D's": 2.4}, "250 °C": {"prefactor_THz": 24.0, "log10_of_the_rate_per_second": {"r²SCAN": -1.5, "HSE06": -1.9, "DD-PBE0": -2.2, "HISS": -3.2, "HSE06, relaxed": -1.9}, "range_in_decades": 1.7, "H's_rate_over_D's": 1.8}, "400 °C": {"prefactor_THz": 20.0, "log10_of_the_rate_per_second": {"r²SCAN": 1.7, "HSE06": 1.4, "DD-PBE0": 1.2, "HISS": 0.4, "HSE06, relaxed": 1.4}, "range_in_decades": 1.3, "H's_rate_over_D's": 1.6}}}, {"hop": "from H on metal to a hydroxyl", "saddles_on_the_way": 1, "H_moves_Å": [2.34], "film's_change": {"furthest_move": "Zn by 0.33 Å"}, "saddle": {"its_unstable_mode_moves_most": "H", "hydrogen": [{"nearest_O_Å": 1.282, "next_O_Å": 2.33, "between_those_O_Å": 2.66, "nearest_O's_metals": "Ga at 1.90 Å (4 O), In at 2.08 Å (5 O), Zn at 2.44 Å (5 O)", "Bader_charge_e": 0.12}], "atoms_within_3.5_Å_of_the_moving_H_xyz": "H 0.00 0.00 0.00; O 0.96 -0.73 -0.43; Ga -1.86 0.33 0.37; Ga -0.19 -2.23 -0.23; In 0.82 0.50 -2.09; O -0.61 -1.68 1.50; Zn 1.02 1.94 1.89; O -1.74 -1.97 -1.22; O 2.37 0.31 1.66; In 1.08 -1.16 2.53; O 0.13 0.76 3.18; O -2.88 1.22 -1.06; O -0.78 1.55 -2.85; O -2.45 1.40 1.86; Zn 3.20 -1.24 0.39", "imaginary_wavenumber_cm⁻¹": 1364}, "end": {"hydrogen_is": "a hydroxyl", "hydrogen": [{"nearest_O_Å": 0.986, "next_O_Å": 1.79, "between_those_O_Å": 2.7, "nearest_O's_metals": "Ga at 1.94 Å (4 O), Zn at 2.23 Å (5 O), In at 2.24 Å (5 O)", "Bader_charge_e": 0.59}], "trapped_electrons": {"of_the_highest_filled_level": "Ga with 4 O has 22% (and gains 0.66 e), In with 5 O has 14% (and gains 0.37 e)", "closest_of_those_metals": "Ga–In at 3.30 Å, against 3.48 in the perfect film"}}, "end_over_the_start_eV": {"r²SCAN": 0.85, "HSE06": 0.81, "DD-PBE0": 0.86, "HISS": 1.06, "HSE06, relaxed": 0.8}, "barrier_eV": {"r²SCAN": 1.59, "HSE06": 1.57, "DD-PBE0": 1.6, "HISS": 1.72, "HSE06, relaxed": 1.57}, "barrier's_range_across_methods": {"eV": 0.15, "percent_of_their_mean": 9}, "zero-point_change_eV": -0.04, "rates": {"100 °C": {"prefactor_THz": 300.0, "log10_of_the_rate_per_second": {"r²SCAN": -7.0, "HSE06": -6.8, "DD-PBE0": -7.2, "HISS": -8.8, "HSE06, relaxed": -6.8}, "range_in_decades": 2.0, "H's_rate_over_D's": 4.3}, "250 °C": {"prefactor_THz": 98.0, "log10_of_the_rate_per_second": {"r²SCAN": -1.3, "HSE06": -1.2, "DD-PBE0": -1.4, "HISS": -2.6, "HSE06, relaxed": -1.2}, "range_in_decades": 1.4, "H's_rate_over_D's": 2.1}, "400 °C": {"prefactor_THz": 69.0, "log10_of_the_rate_per_second": {"r²SCAN": 1.9, "HSE06": 2.1, "DD-PBE0": 1.9, "HISS": 1.0, "HSE06, relaxed": 2.1}, "range_in_decades": 1.1, "H's_rate_over_D's": 1.8}}}, {"hop": "from H on metal to a hydroxyl", "saddles_on_the_way": 1, "H_moves_Å": [2.46], "film's_change": {"furthest_move": "Ga by 0.28 Å"}, "saddle": {"its_unstable_mode_moves_most": "H", "hydrogen": [{"nearest_O_Å": 1.369, "next_O_Å": 2.57, "between_those_O_Å": 2.87, "nearest_O's_metals": "Ga at 1.92 Å (4 O), Ga at 1.95 Å (4 O), In at 2.41 Å (6 O)", "its_metals": "Ga at 1.70 Å (3 O)", "Bader_charge_e": 0.03}], "atoms_within_3.5_Å_of_the_moving_H_xyz": "H 0.00 0.00 0.00; O -0.21 -1.31 -0.34; Ga -0.63 1.01 1.21; Ga 1.42 -1.55 0.70; O 0.80 -0.81 2.30; O -1.65 1.97 -0.19; In 2.13 1.12 -1.05; Ga -0.06 -1.42 -2.25; O -2.01 -0.25 1.80; O 2.75 -0.39 0.21; O 1.42 -0.40 -2.50; O 0.58 2.25 -1.89; In -2.35 -1.92 0.58; O -1.70 -0.60 -2.73; In -2.81 0.85 -1.49", "imaginary_wavenumber_cm⁻¹": 1201}, "end": {"hydrogen_is": "a hydroxyl", "hydrogen": [{"nearest_O_Å": 0.981, "next_O_Å": 2.64, "between_those_O_Å": 3.54, "nearest_O's_metals": "Ga at 2.02 Å (4 O), Ga at 2.03 Å (4 O), In at 2.51 Å (6 O)", "Bader_charge_e": 0.5}], "trapped_electrons": {"of_the_highest_filled_level": "Ga with 3 O has 28% (and gains 0.89 e), In with 5 O has 7% (and gains 0.20 e)", "closest_of_those_metals": "Ga–In at 3.38 Å, against 3.48 in the perfect film"}}, "end_over_the_start_eV": {"r²SCAN": 1.12, "HSE06": 1.1, "DD-PBE0": 1.14, "HISS": 1.32, "HSE06, relaxed": 1.09}, "barrier_eV": {"r²SCAN": 1.69, "HSE06": 1.74, "DD-PBE0": 1.77, "HISS": 1.91, "HSE06, relaxed": 1.74}, "barrier's_range_across_methods": {"eV": 0.22, "percent_of_their_mean": 12}, "zero-point_change_eV": -0.03, "rates": {"100 °C": {"prefactor_THz": 63.0, "log10_of_the_rate_per_second": {"r²SCAN": -9.0, "HSE06": -9.7, "DD-PBE0": -10.2, "HISS": -11.9, "HSE06, relaxed": -9.7}, "range_in_decades": 3.0, "H's_rate_over_D's": 2.8}, "250 °C": {"prefactor_THz": 32.0, "log10_of_the_rate_per_second": {"r²SCAN": -2.7, "HSE06": -3.3, "DD-PBE0": -3.6, "HISS": -4.8, "HSE06, relaxed": -3.2}, "range_in_decades": 2.1, "H's_rate_over_D's": 1.8}, "400 °C": {"prefactor_THz": 26.0, "log10_of_the_rate_per_second": {"r²SCAN": 0.8, "HSE06": 0.4, "DD-PBE0": 0.1, "HISS": -0.9, "HSE06, relaxed": 0.4}, "range_in_decades": 1.6, "H's_rate_over_D's": 1.6}}}]}], "note_on_the_runs": "A run of rough relaxations has up to four, with the time of all and the steps of the longest.", "run_times": ["rough r²SCAN relaxations of a search, in our DFT code, 9 runs (168 atoms): 317 to 588 s each on 8 vCPUs (AMD EPYC).", "rough r²SCAN bands, with their saddles and descents, in our DFT code, 28 runs (168 atoms): 113 to 2,028 s each on 8 vCPUs (AMD EPYC, Intel Xeon).", "r²SCAN saddle search and single point, in our DFT code, 3 runs (168 atoms): 262 to 302 s each on 8 vCPUs (AMD EPYC).", "single points in HSE06, DD-PBE0, HISS, with the search for lower states, in our DFT code, 6 runs (168 atoms): 38 to 56 s each on one H200.", "HSE06 saddle search and single point, in our DFT code, 3 runs (168 atoms): 28 to 32 s each on one H200.", "r²SCAN relaxation and single point, in our DFT code, 3 runs (168 atoms): 207 to 280 s each on 8 vCPUs (AMD EPYC).", "HSE06 relaxation and single point, in our DFT code, 3 runs (168 atoms): 27 to 32 s each on one H200.", "the whole cell's rough r²SCAN force constants, by finite differences, in our DFT code, 4 runs (168 atoms): 166 to 192 s each on one H200."]}